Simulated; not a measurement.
{"series": "Adsorption of the chlorosilanes on TiN(111), with a full layer of O in the places of the next N, and H on one O in three", "what_changes": "the number of Cl", "about": "These values are gathered from the members' own records, and the series may have further members that aren't given here. A pair of members is compared in the methods that have both. The methods disagree on it if two put it in opposite orders, each by more than any stated margin, and it's otherwise too close to tell if one is within that margin. Signs are counted likewise. A percentage is null where the mean size is within the margin. Agreement between methods doesn't show that they're right.", "quantities": [{"quantity": "adsorption energy, in eV", "methods_and_checks": ["Plane-wave PAW DFT, with one adsorbate in a periodic slab's cell. A learned potential proposed the poses, r²SCAN+rVV10 relaxed the best, and the other functionals took its lowest structure, which they relaxed again on metals and left as it was elsewhere, so another form may be lower in them. Each value is for the lowest structure found in which the adsorbate stays whole, counted from the clean slab and the free adsorbate, and is negative for binding. A member that reacted in every start, or in effect in its lowest structure, is missing. Reactions weren't searched for and no barrier was calculated, so a member with no remark on a lower product may be only metastable too. Members can also differ in their cell, as each one's coverage shows, and unlike surfaces in their slab's thickness and in how fully they're ended."], "members": [{"member": "SiH4", "note": "1.1 per nm²; no bond to the surface; its class is unchecked against measurements", "r²SCAN+rVV10": -0.31, "rev-vdW-DF2": -0.29, "vdW-DF2": -0.32}, {"member": "SiH2Cl2", "note": "1.1 per nm²; no bond to the surface; its class is unchecked against measurements", "r²SCAN+rVV10": -0.47, "rev-vdW-DF2": -0.43, "vdW-DF2": -0.45}, {"member": "SiHCl3", "note": "1.1 per nm²; no bond to the surface; its class is unchecked against measurements", "r²SCAN+rVV10": -0.51, "rev-vdW-DF2": -0.44, "vdW-DF2": -0.48}, {"member": "SiCl4", "note": "1.1 per nm²; no bond to the surface; its class is unchecked against measurements", "r²SCAN+rVV10": -0.52, "rev-vdW-DF2": -0.46, "vdW-DF2": -0.49}], "agreement": {"margin": 0.05, "all methods": {"on_each_member's_sign": {"agree": 4, "disagree": 0}, "on_each_pair's_order": {"agree": 3, "disagree": 0, "too_close_to_tell": 3}}, "rev-vdW-DF2 against r²SCAN+rVV10": {"on_each_member's_sign": {"agree": 4, "disagree": 0}, "on_each_pair's_order": {"agree": 3, "disagree": 0, "too_close_to_tell": 3}, "mean_difference": 0.0475, "mean_absolute_difference_as_percent_of_the_mean_size": 10.5, "mean_absolute_difference_in_changes_between_members_as_percent_of_their_mean_size": 25.4}, "vdW-DF2 against r²SCAN+rVV10": {"on_each_member's_sign": {"agree": 4, "disagree": 0}, "on_each_pair's_order": {"agree": 3, "disagree": 0, "too_close_to_tell": 3}, "mean_difference": 0.0175, "mean_absolute_difference_as_percent_of_the_mean_size": 5.0, "mean_absolute_difference_in_changes_between_members_as_percent_of_their_mean_size": 19.4}}}]}